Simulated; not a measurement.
{"formula": "Ba3In2TeO9", "space_group": "Immm", "property": "band gap", "method": {"name": "HSE06, without phonons or spin–orbit coupling, but for the values that name the coupling", "program": "dft", "known_error": "In our tests on 31 oxides and halides of Zn, Cd, Ga, In, Ge, Sn or Sb, HSE06's gap was nearly always narrower than the measured one, by 0.55 eV on average."}, "notes": ["The change that spin–orbit coupling makes to the gap is from HSE06 made self-consistent with it."], "values": {"band_gap_eV": 1.96, "gap_type": "direct", "valence_top_at": "Γ", "conduction_bottom_at": "Γ", "least_direct_gap_eV": 1.96, "band_gap_with_spin_orbit_eV": 1.96, "least_direct_gap_with_spin_orbit_eV": 1.96}, "structure": {"cell": {"a": 5.899, "b": 8.343, "c": 17.714}, "sites": [["Ba", "4g", 0, 0.2367, 0], ["Ba", "8l", 0, 0.2575, 0.3388], ["In", "2b", 0, 0.5, 0.5], ["In", "2c", 0.5, 0.5, 0], ["In", "4i", 0, 0, 0.1688], ["Te", "4j", 0.5, 0, 0.3321], ["O", "4h", 0, 0.2411, 0.5], ["O", "8l", 0, 0.2684, 0.1704], ["O", "8m", 0.2494, 0, 0.0868], ["O", "8m", 0.2647, 0, 0.2551], ["O", "8m", 0.2694, 0, 0.4091]], "relaxed_in": "r²SCAN", "starting_structure": "a guess, made by putting other elements into another crystal's structure, and relaxing or resizing it with learned potentials"}, "ground_state": {"method": "r²SCAN", "program": "dft", "energy_above_hull_meV_per_atom": 0, "band_gap_eV": 1.12, "band_gap_with_spin_orbit_eV": 1.12, "magnetic_order": "none"}, "run_times": {"this_property": ["HSE06 single point with band energies (30 atoms, 48 k-points, bands at 1 k-point): 32 s on 32 vCPUs (AMD EPYC).", "HSE06 single point (30 atoms, 9 k-points): 15 s on 16 vCPUs (AMD EPYC).", "HSE06+SOC single point (30 atoms, 9 k-points): 87 s on 16 vCPUs (AMD EPYC).", "Together these used 44 vCPU-minutes."]}}